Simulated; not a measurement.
{"material": "F-43m CdSe(100) on P4/nmm AcOBr(001)", "family": "junctions of semiconductors and insulators", "design": {"substrate": "AcOBr", "film": "CdSe F-43m", "fit": 1}, "method": "One abrupt interface between two stoichiometric slabs in vacuum, at 0 K, with the film strained to the substrate. Indices are on the axes of each space group's standard setting. Each crystal was relaxed beforehand in r²SCAN+rVV10 in VASP. The learned potential PET-MAD ranked its faces and endings, and with D3 chose the arrangement, and but for magnetic metals and some other magnets set the film's thinning and inner displacements and each slab's far face, which DFT holds as they are. r²SCAN+rVV10 in our DFT code (PAW, 480 eV, dipole correction) relaxed up to 6 Å on each side of the interface, and the same atoms of each slab alone, for up to three pairs of endings. The values are those of the pair with the highest work of separation less the cost of its two cuts, which is the potential's less what the bare slabs gain in DFT. Band edges are those of the unstrained bulk crystals in HSE06, plus any spin–orbit shift from r²SCAN in VASP, lined up by the atoms' potentials in each slab's middle, and followed to the interface along any field there.", "check_against_measurements": {"summary": "The valence offsets were compared with published measurements on 103 pairs, whatever face was measured, and the conduction offsets on 40, many of them derived from measured gaps. They were 0.91 and 0.93 eV off (root mean square). Half of the valence offsets were within 0.38 eV, but 19 missed by over 1 eV, and the worst by 3.9 eV. Sorted afterwards, those with a face that is said to be made neutral by a partly filled plane, or with a warning of a field, did no better than predicting no change, and those with a gap of over 6 eV were about 1.2 eV off. The work and the dipole are unchecked. About a fifth of the library was added after this comparison: most of its magnets, ordered alloys and semimetals, every crystal of over 24 atoms, and those with Pr, Nd or a noble gas.", "properties": {"valence offset": {"bar": "missed, with a mean error in a change of 0.92 eV, against a bar of 0.35 and 1.76 for predicting no change", "least_change_taken_as_resolved": "0.95 eV"}, "conduction offset": {"bar": "missed, with a mean error in a change of 0.70 eV, against a bar of 0.35 and 1.42 for predicting no change", "least_change_taken_as_resolved": "0.95 eV"}}}, "known_limit": "Our DFT code often warns that a k-mesh, which is shifted off Γ, lacks the crystal's symmetry. For 107 bulk crystals with that warning, the HSE06 gaps were within 0.1 eV of VASP's. Its effect on the slabs is untested.", "warnings": ["Nothing tests how far the two crystals would react in time, or whether this interface could be grown. Other faces, endings or oxygen contents can give very different values."], "caution": "Some of these results are doubtful; see the notes after them.", "substrate": {"formula": "AcOBr", "space_group": "P4/nmm", "lattice_lengths_A": [4.295, 4.295, 7.497], "face": "(001)", "cells_in_the_ending": 1, "outer_planes_before_relaxing": "Br, Ac at 1.5 Å, O₂ at 2.7 Å", "on_the_relaxed_bare_face": "each element's outermost atom lies at a depth of 0.0 Å for Br, 1.6 Å for Ac and 2.8 Å for O", "hse06_gap_eV": 5.18, "r2scan_rvv10_gap_without_spin_orbit_coupling_eV": 4.58, "spin_orbit_coupling_included": true, "bare_ionisation_energy_eV": 7.47, "bare_electron_affinity_eV": 2.29}, "film": {"formula": "CdSe", "space_group": "F-43m", "lattice_lengths_A": [6.111, 6.111, 6.111], "face": "(100)", "cells_in_the_ending": 2, "outer_planes_before_relaxing": "Cd, Se₂ at 1.5 Å", "on_the_relaxed_bare_face": "each element's outermost atom lies at a depth of 0.0 Å for Cd and 0.1 Å for Se", "note": "The lattice lengths are the unstrained crystal's, and the bare levels the strained film's.", "hse06_gap_eV": 1.39, "r2scan_rvv10_gap_without_spin_orbit_coupling_eV": 1.01, "spin_orbit_coupling_included": true, "bare_ionisation_energy_eV": 5.8, "bare_electron_affinity_eV": 4.41}, "fit": "2 cells of CdSe(100) on 2 of AcOBr(001), with [001] along [110], in 36.9 Å² and 68 atoms; the film is strained by −0.6% and −0.6% in the plane and +0.9% along its normal", "values": {"valence_offset_eV": 1.6, "conduction_offset_eV": -2.19, "work_of_separation_J_per_m2": 0.48, "shortest_distance_across_A": 3.01, "interface_dipole_eV": -0.06, "alignment": "straddling (type I), with the lower conduction edge in CdSe and the higher valence edge in CdSe"}, "standard_errors": {}, "definitions": {"valence_offset_eV": "The film's valence edge less the substrate's.", "conduction_offset_eV": "The film's conduction edge less the substrate's.", "work_of_separation_J_per_m2": "The energy to part the interface into two relaxed slabs, with the film still strained.", "shortest_distance_across_A": "The shortest distance between an atom of the substrate and one of the film.", "interface_dipole_eV": "How far joining raises the film's levels against the substrate's, from where a common vacuum level puts them."}, "search": ["the learned potential PET-MAD, with D3's dispersion, relaxed 32 placings of 2 pairs of endings, and has a work of separation of 0.68 J/m² for this one", "AcOBr ends, before relaxing and in one cell of its face, in Br, Ac at 1.5 Å, O₂ at 2.7 Å", "CdSe(100) is made neutral by a partly filled outer plane, and ends, before relaxing and in 2 cells of its face, in Cd, Se₂ at 1.5 Å"], "other_endings": ["in the same DFT with CdSe ending in Se, Cd₂ at 1.5 Å, which ranks 0.51 J/m² behind: valence offset +0.73 eV, conduction offset −3.07 eV, dipole +0.35 eV and work of separation 0.27 J/m², with a bare ionisation energy of 7.10 eV for CdSe and Se–Br nearest across (its joined cell's furthest atom, of Se, moved 0.87 Å)"], "bonding": "shortest distance across 3.01 Å (Cd–Br, the film's atom first); contacts within 1.17 times their covalent radii and 0.7 Å of both atoms' shortest: Cd–Br 5.4 per nm² at 3.01 Å, Se–Ac 5.4 per nm² at 3.83 Å", "structure": {"cell_A": [[4.295, 4.295, 0.0], [-4.295, 4.295, 0.0], [0.0, 0.0, 57.6]], "symbols": "Br Ac O O Ac Br Br Ac O O Ac Br Br Ac O O Ac Br Br Ac O O Ac Br Br Ac O O Ac Br Br Ac O O Ac Br Cd Se Se Cd Cd Se Se Cd Cd Se Se Cd Cd Se Se Cd Cd Se Se Cd Cd Se Se Cd Cd Se Se Cd Cd Se Se Cd", "substrate_atoms": 36, "positions_from_the_learned_potential_A": [[-2.15, 4.3, 6.57], [0.0, 2.15, 8.13], [-4.29, 4.3, 9.36], [-2.14, 6.45, 9.36], [-2.14, 4.3, 10.6], [0.0, 2.15, 12.06], [-2.15, 4.29, 14.08], [0.0, 2.15, 15.57], [0.0, 0.0, 16.82], [2.15, 2.15, 16.82], [-2.15, 4.29, 18.07], [0.0, 2.15, 19.56], [-2.15, 4.29, 21.58], [0.0, 2.15, 23.1], [-4.28, 4.29, 24.31], [-2.14, 6.44, 24.3], [-2.15, 4.29, 25.56], [0.0, 2.18, 26.96], [2.14, 4.3, 6.57], [0.0, 6.45, 8.13], [0.01, 4.3, 9.36], [-2.14, 2.15, 9.36], [2.15, 4.3, 10.6], [0.0, 6.44, 12.06], [2.15, 4.29, 14.08], [0.0, 6.44, 15.57], [0.0, 4.29, 16.82], [-2.15, 2.15, 16.82], [2.15, 4.29, 18.07], [0.0, 6.44, 19.56], [2.15, 4.29, 21.58], [0.0, 6.44, 23.1], [0.01, 4.29, 24.3], [-2.14, 2.15, 24.3], [2.16, 4.29, 25.56], [0.0, 6.41, 26.97], [-4.28, 4.31, 51.03], [0.01, 2.45, 50.9], [0.01, 6.16, 50.91], [-2.14, 2.15, 49.33], [-2.13, 6.44, 49.33], [-2.15, 4.3, 47.77], [2.17, 4.29, 47.77], [-4.29, 4.29, 46.24], [0.01, 4.29, 46.24], [0.01, 2.14, 44.7], [0.01, 6.44, 44.7], [-2.14, 2.14, 43.15], [-2.14, 6.44, 43.15], [-2.14, 4.29, 41.61], [2.15, 4.29, 41.61], [-4.29, 4.29, 40.07], [0.01, 4.29, 40.07], [0.01, 2.14, 38.53], [0.01, 6.44, 38.53], [-2.14, 2.14, 36.99], [-2.14, 6.44, 36.99], [-2.14, 4.29, 35.44], [2.15, 4.29, 35.44], [-4.29, 4.29, 33.9], [0.01, 4.29, 33.9], [0.0, 2.16, 32.34], [0.0, 6.42, 32.34], [2.15, 6.44, 30.83], [-2.14, 6.44, 30.83], [-2.45, 4.29, 29.26], [2.46, 4.29, 29.26], [0.0, 4.28, 29.27]], "relaxed_positions_A": [[-2.15, 4.3, 6.57], [0.0, 2.15, 8.13], [-4.29, 4.3, 9.36], [-2.14, 6.45, 9.36], [-2.14, 4.3, 10.6], [0.0, 2.15, 12.06], [-2.15, 4.29, 14.08], [0.0, 2.15, 15.57], [0.0, 0.0, 16.82], [2.15, 2.15, 16.82], [-2.15, 4.29, 18.07], [0.0, 2.15, 19.56], [-2.15, 4.29, 21.58], [0.0, 2.15, 23.07], [-4.29, 4.29, 24.32], [-2.15, 6.44, 24.31], [-2.15, 4.29, 25.56], [0.0, 2.19, 27.03], [2.14, 4.3, 6.57], [0.0, 6.45, 8.13], [0.01, 4.3, 9.36], [-2.14, 2.15, 9.36], [2.15, 4.3, 10.6], [0.0, 6.44, 12.06], [2.15, 4.29, 14.08], [0.0, 6.44, 15.57], [0.0, 4.29, 16.82], [-2.15, 2.15, 16.82], [2.15, 4.29, 18.07], [0.0, 6.44, 19.56], [2.15, 4.29, 21.58], [0.0, 6.44, 23.07], [0.0, 4.29, 24.3], [-2.15, 2.15, 24.31], [2.15, 4.29, 25.56], [0.0, 6.39, 27.03], [-4.29, 4.31, 51.13], [0.0, 2.46, 51.01], [0.01, 6.16, 51.02], [-2.15, 2.15, 49.44], [-2.14, 6.44, 49.44], [-2.16, 4.3, 47.88], [2.16, 4.29, 47.88], [-4.29, 4.29, 46.35], [0.0, 4.29, 46.35], [0.0, 2.15, 44.8], [0.0, 6.44, 44.8], [-2.15, 2.15, 43.26], [-2.15, 6.44, 43.26], [-2.15, 4.29, 41.72], [2.15, 4.29, 41.72], [-4.29, 4.29, 40.18], [0.0, 4.29, 40.18], [0.0, 2.15, 38.64], [0.0, 6.44, 38.64], [-2.15, 2.15, 37.09], [-2.15, 6.44, 37.09], [-2.15, 4.29, 35.55], [2.15, 4.29, 35.55], [-4.29, 4.29, 34.01], [0.0, 4.29, 34.01], [0.0, 2.16, 32.47], [0.0, 6.42, 32.47], [2.15, 6.44, 30.92], [-2.15, 6.44, 30.92], [-2.47, 4.29, 29.37], [2.47, 4.29, 29.37], [0.0, 4.29, 29.19]], "largest_force_eV_per_A": 0.005}, "notes_on_the_results": {"warnings": ["CdSe's bare levels, and so the dipole, are those of its partly filled plane, and may be far from a real surface's. So may the line-up, where the crystals hardly bond.", "The joined cell has rearranged, moving an atom of Cd in CdSe by 1.3 Å, and another search could end elsewhere.", "Alone, the slab of CdSe has rearranged, moving an atom of Cd by 1.4 Å, much as in the joined cell. Its bare levels are that slab's, and the work is measured against it."]}, "run_times": ["structure search with the learned potential PET-MAD and D3 (68 atoms): 191 s on 16 vCPUs (AMD EPYC).", "r²SCAN+rVV10 potentials and edges of a bulk crystal in our DFT code (6 atoms): 6 s on 16 vCPUs (AMD EPYC).", "HSE06 band edges of a bulk crystal in our DFT code (6 atoms): 75 s on 16 vCPUs (AMD EPYC).", "r²SCAN+rVV10 potentials and edges of a bulk crystal in our DFT code (2 atoms): 6 s on 16 vCPUs (Intel Xeon).", "HSE06 band edges of a bulk crystal in our DFT code (2 atoms): 11 s on 16 vCPUs (Intel Xeon).", "r²SCAN+rVV10 relaxation of a slab in our DFT code, 3 runs (36 to 68 atoms): 159 to 3,076 s each on 16 vCPUs (AMD EPYC, Intel Xeon).", "r²SCAN+rVV10 single point of a slab in our DFT code, 3 runs (36 to 68 atoms): 79 to 332 s each on 16 vCPUs (AMD EPYC, Intel Xeon).", "r²SCAN+rVV10 relaxation of a slab in our DFT code, 2 runs (32 atoms): 42 to 87 s each on 16 vCPUs (Intel Xeon).", "r²SCAN+rVV10 single point of a slab in our DFT code, 2 runs (32 atoms): 58 to 59 s each on 16 vCPUs (Intel Xeon)."]}